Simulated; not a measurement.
{"property": "local vibrational modes of a defect", "host": "monoclinic ZrO₂", "formula": "ZrO2", "defect": "Mg on a site of Zr paired with N on a site of O", "symbol": "Mg_Zr–N_O", "charge": "+2", "space_group_of_the_host": "P2_1/c", "series": ["Local modes of N on a site of O paired with another defect, in monoclinic ZrO₂", "Local modes of Mg_Zr–N_O in monoclinic ZrO₂, by charge", "Local modes of Mg_Zr–N_O(+2) across hosts"], "method": "Every value is calculated by DFT, and not measured, in the plane-wave PAW program VASP 6.6.1, and is in the meta-GGA r²SCAN unless it's under another method's name. The cell has 72 sites, on the lattice of r²SCAN in our DFT code, with one mean-value k-point, a cutoff of 500 eV and the PAW files Mg, N_GW_new, O_GW_new and Zr_sv_GW. Its charge has a uniform background, and its forces no correction for that. Each run began with a rough one in PBEsol, from neutral atoms, whose mismatch in charge can set off a BRMIX warning there. The form and spin that it starts from were the lowest at this charge in HSE06, in a search of many sites, shapes and spins in our DFT code, on an earlier build, in which this charge is stable for some Fermi levels. That leaves out states whose carrier spreads into the host's bands. Such a search misses a lower form in about 4% of cases. r²SCAN relaxed that start, and moved the light atom (N#1) by ±0.02 Å along three axes. The other force constants began as the perfect supercell's in r²SCAN, with guessed springs for new bonds. Those that a local mode needs were then calculated, by further moves along it, until at least 95% of it lay along calculated moves. That analysis is by our own code. To compare methods, the screened hybrid HSE06 and the GGAs PBEsol and RPBE were each set to relax the defect in that cell, and to move it there along the highest of those modes, up to three (only the highest of a degenerate set), allowing for a small change in their shape. All keep that one lattice. Each method's own would change its values. There is no dispersion term, spin–orbit coupling, temperature or zero-point expansion of the lattice.", "lab_check": "For modes of heavier atoms, r²SCAN passed a check against 45 measured lines in semiconductors, with none in an oxide. It found no mode for one. Its harmonic values of the rest were 2.0% off on average and 9% at worst, and its changes between defects in one host were 8% off, with the right sign in 269 of the 270 that were over 3%. HSE06 was about 2% off, and PBEsol and RPBE 3 to 4% too low. Over both H and heavier atoms, 45 isotope shifts were 4.6% off. Most of the measured lines were read in abstracts, reviews and tables, and no mode in a gap of the host's bands was among them.", "known_error": "In 95 defects in oxides, nitrides and other crystals with wide gaps, a cell of about twice this size changed local modes by 0.5% on average and 2.6% at most, but for one that relaxed otherwise. A 2×2×2 k-mesh changed those of about 120 defects by 0.2% on average and 3% at most. Harder PAW files at 950 eV changed 115 defects' modes by 0.5% on average and 7% at most. Moving every atom changed three defects' by at most 0.2%. A mode near a band's edge can count as local in one cell and not in another, and one can be missed if it's weakly localised, above all in a gap, or if it lies mostly on a displaced neighbour. Under 1,000 cm⁻¹ HSE06's values, which come from its forces, are now and then rough. ", "definitions": "A local mode here lies outside the perfect crystal's phonon bands (over 1% above their top, or in a gap and 2.5% clear of them), and has at least 30% of its kinetic energy on the light atoms and their neighbours. The defect's other atoms may have modes of their own, which are given apart, and only where they were calculated and lie over 2% above the bands. The point group is that of the atoms within about 3 Å of the defect, to 0.05 Å. Modes that it makes degenerate are given as one, at their mean, since the cell's shape and its k-points can split them, and can lower the point group too. Wavenumbers are harmonic unless they're called anharmonic, and are for each element's commonest isotope. Whether a mode shows in infrared absorption or Raman scattering isn't calculated. A light atom's force constants and own wavenumbers are with every other atom held, along its three principal axes, and aren't lines of a spectrum. Its quartiles are those of the wavenumbers among which its kinetic energy along that axis is shared once all atoms move. Inside the host's bands these are rough, since they rest mostly on the perfect crystal's force constants, and are no sharp lines. A small v is a vacancy.", "structure_in_r²SCAN": {"shape": "One Mg lies 0.80 Å from a 7-fold site of Zr, with 4 O at 1.94 to 2.02 Å and 1 N at 2.04 Å. One N lies between the sites, with 2 O at 1.32 to 1.37 Å, 1 Mg at 2.04 Å and 1 Zr at 2.59 Å. A 3-fold site of O is empty, 2.69 Å from the Mg and 1.60 Å from the N. Those two atoms are 2.04 Å apart.", "point_group": "C1", "atoms_Å": {"N#1": "0.000 0.000 0.000", "O#2": "-0.181 -0.975 0.864", "O#3": "0.125 -0.488 -1.278", "Mg#4": "1.907 0.568 0.460", "Zr#5": "-1.464 0.806 -1.973"}, "largest_force_left_eV/Å": 0.007}, "electrons_in_r²SCAN": {"net_spin_μB": 1, "moments_in_the_atoms'_spheres_μB": {"N#1": 0.43, "O#2": 0.18, "O#3": 0.11}, "least_gap_within_one_spin_at_the_k_point_eV": 2.24, "energies_of_other_net_spins_above_it_unrelaxed_eV": {"3 μB": 4.49}}, "top_of_the_host's_phonon_bands_in_r²SCAN": "806 cm⁻¹, from the force constants of a perfect cell of 144 sites. Those lack the long-range field of the longest longitudinal optical waves, which may lie higher, or in a gap. Without that field a gap among the optical bands can also close, and a mode in it then isn't listed.", "local_modes": [{"r²SCAN_wavenumber_cm⁻¹": 1179, "degeneracy": 1, "lies": "46% above the host's phonon bands", "motion": "It mainly stretches O#2–N#1.", "shares_of_its_kinetic_energy": {"N#1": 0.53, "O#2": 0.39, "O#3": 0.08}, "moves_for_a_longest_of_1": {"N#1": "0.19 0.97 -0.18", "O#2": "-0.17 -0.65 0.43", "O#3": "0.04 -0.22 -0.29"}, "changes_of_bonds_with_those_moves": {"N#1–O#2": 1.65, "N#1–O#3": 0.51, "N#1–Mg#4": -0.44, "N#1–Zr#5": -0.34}, "isotopes_in_r²SCAN": [{"change": "¹⁵N in place of ¹⁴N at N#1", "wavenumber_cm⁻¹": 1159, "shift_cm⁻¹": -20.6}, {"change": "¹⁸O in place of ¹⁶O at O#2", "wavenumber_cm⁻¹": 1154, "shift_cm⁻¹": -25.2}], "by_method_cm⁻¹": {"r²SCAN": 1179, "HSE06": 1262, "PBEsol": 1159, "RPBE": 1132}, "methods'_range_as_%_of_their_mean": 11.0}, {"r²SCAN_wavenumber_cm⁻¹": 915, "degeneracy": 1, "lies": "13% above the host's phonon bands", "motion": "N#1 moves to and fro between O#2 and O#3, lengthening one distance as it shortens the other: an asymmetric stretch.", "shares_of_its_kinetic_energy": {"N#1": 0.54, "O#3": 0.32, "O#2": 0.08}, "moves_for_a_longest_of_1": {"N#1": "-0.07 0.20 0.98", "O#2": "0.05 0.16 -0.32", "O#3": "0.14 -0.44 -0.56", "Mg#4": "-0.04 -0.01 0.05"}, "changes_of_bonds_with_those_moves": {"N#1–O#2": -0.84, "N#1–O#3": 1.68, "N#1–Mg#4": -0.24, "N#1–Zr#5": 0.67}, "isotopes_in_r²SCAN": [{"change": "¹⁵N in place of ¹⁴N at N#1", "wavenumber_cm⁻¹": 898, "shift_cm⁻¹": -16.3}, {"change": "¹⁸O in place of ¹⁶O at O#3", "wavenumber_cm⁻¹": 898, "shift_cm⁻¹": -16.5}], "by_method_cm⁻¹": {"r²SCAN": 915, "HSE06": 1023, "PBEsol": 929, "RPBE": 863}, "methods'_range_as_%_of_their_mean": 17.2}], "light_atoms_in_r²SCAN": [{"atom": "N#1", "neighbours_Å": {"O#2": 1.315, "O#3": 1.374, "Mg#4": 2.042, "Zr#5": 2.586}, "principal_axes": [{"axis": "0.23 0.96 -0.14", "force_constant_eV/Å²": 42.6, "own_wavenumber_cm⁻¹": 909, "quartiles_cm⁻¹": [400, 1180, 1180]}, {"axis": "0.06 -0.16 -0.99", "force_constant_eV/Å²": 25.4, "own_wavenumber_cm⁻¹": 703, "quartiles_cm⁻¹": [230, 910, 910]}, {"axis": "0.97 -0.22 0.09", "force_constant_eV/Å²": 7.13, "own_wavenumber_cm⁻¹": 372, "quartiles_cm⁻¹": [240, 330, 460]}]}], "bonds_by_method_Å": {"N#1–O#2": {"r²SCAN": 1.315, "HSE06": 1.302, "PBEsol": 1.316, "RPBE": 1.325}}, "host_crystal": {"primitive_cell_Å": ["5.1534 0.0000 -0.0098", "0.0000 5.2249 0.0000", "-0.8617 0.0000 5.2606"], "supercell_matrices": {"72 sites": [[-1, 1, 1], [-1, -1, 1], [1, 0, 2]]}}, "run_times": ["r²SCAN relaxation, force constants and local modes, in VASP, in the small cell (72 atoms): 4,308 s on 16 vCPUs (AMD EPYC).", "HSE06 relaxation and displacements, in VASP, in the small cell (72 atoms): 6,818 s on 32 vCPUs (AMD EPYC).", "PBEsol relaxation and displacements, in VASP, in the small cell (72 atoms): 1,239 s on 16 vCPUs (Intel Xeon).", "RPBE relaxation and displacements, in VASP, in the small cell (72 atoms): 1,409 s on 16 vCPUs (Intel Xeon).", "r²SCAN single point at another spin, in VASP, in the small cell (72 atoms): 153 s on 16 vCPUs (AMD EPYC)."]}